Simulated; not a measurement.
{"series": "Core-level shifts of F in tetragonal SrTiO₃", "what_changes": "its site, its partner and the charge", "about": "These values are gathered from the members' own records, and the series may have further members that aren't given here. A pair of members is compared in the methods that have both. The methods disagree on it if two put it in opposite orders, each by more than any stated margin, and it's otherwise too close to tell if one is within that margin. Signs are counted likewise. A percentage is null where the mean size is within the margin. Agreement between methods doesn't show that they're right.", "quantities": [{"quantity": "its F 1s shift, against the line of F_O(+1) in the same crystal, in eV", "methods_and_checks": ["Each is a ΔSCF shift in VASP, with a whole core hole, on r²SCAN's structure in a cell of 130 sites, and is positive for a higher binding energy. A small v is a vacancy. This method missed its lab check: r²SCAN's shifts of hosts' atoms were a mean 56% off those measured for the same bonds at surfaces, at interfaces and in films, mostly too large at charged defects and too small at neutral ones, and its shifts of guests were 89% off. That of Si–H in silicon had the wrong sign, and no metal's line was checked."], "members": [{"member": "Al_Ti–F_O(0)", "note": "The F has 1 Al at 1.95 Å, 1 Ti at 2.21 Å and 4 Sr at 2.71 to 2.84 Å. The site of O that holds F is of kind 2 of 2, which has 2 Ti at 1.96 Å and 4 Sr at 2.76 Å in the perfect crystal.", "r²SCAN": 0.14, "HSE06": 0.06, "PBEsol": 0.17}, {"member": "F_O–Mg_Ti(-1)", "note": "The F has 1 Mg at 2.00 Å, 1 Ti at 2.12 Å and 4 Sr at 2.60 to 2.95 Å. The site of O that holds F is of kind 2 of 2, which has 2 Ti at 1.96 Å and 4 Sr at 2.76 Å in the perfect crystal.", "r²SCAN": -0.06, "HSE06": -0.13, "PBEsol": -0.02}, {"member": "F_O–v_Ti(-3)", "note": "The F has 1 Ti at 2.03 Å and 4 Sr at 2.54 to 2.79 Å. The site of O that holds F is of kind 1 of 2, which has 2 Ti at 1.96 Å and 4 Sr at 2.67 to 2.85 Å in the perfect crystal.", "r²SCAN": -0.9, "HSE06": -0.95, "PBEsol": -0.8}], "agreement": {"margin": 0.1, "all methods": {"on_each_member's_sign": {"agree": 1, "disagree": 0, "too_close_to_tell": 2}, "on_each_pair's_order": {"agree": 3, "disagree": 0}}, "HSE06 against r²SCAN": {"on_each_member's_sign": {"agree": 1, "disagree": 0, "too_close_to_tell": 2}, "on_each_pair's_order": {"agree": 3, "disagree": 0}, "mean_difference": -0.0667, "mean_absolute_difference_as_percent_of_the_mean_size": 18.2, "mean_absolute_difference_in_changes_between_members_as_percent_of_their_mean_size": 2.9}, "PBEsol against r²SCAN": {"on_each_member's_sign": {"agree": 2, "disagree": 0, "too_close_to_tell": 1}, "on_each_pair's_order": {"agree": 3, "disagree": 0}, "mean_difference": 0.0567, "mean_absolute_difference_as_percent_of_the_mean_size": 15.5, "mean_absolute_difference_in_changes_between_members_as_percent_of_their_mean_size": 6.7}}}]}